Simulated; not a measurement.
{"formula": "Ba14Sn3As12", "space_group": "R3", "property": "band gap", "method": {"name": "HSE06, without phonons or spin–orbit coupling, but for the values that name the coupling", "program": "dft", "known_error": "In our tests on 150 semiconductors to which it gave 1 to 4 eV, HSE06 missed the measured gap by 0.3 eV on average, and was up to about 1 eV too narrow in ionic ones."}, "notes": ["The change that spin–orbit coupling makes to the gap is from HSE06 made self-consistent with it.", "Coordinates of k are in the reciprocal axes of the conventional cell."], "values": {"band_gap_eV": 1.52, "gap_type": "indirect", "valence_top_at": "zone-boundary point k = (0, 0.5, 1)", "conduction_bottom_at": "zone-boundary point k = (0.5, 0, 0.5)", "least_direct_gap_eV": 1.56, "least_direct_gap_at": "zone-boundary point k = (0.5, 0, 0.5)", "band_gap_with_spin_orbit_eV": 1.49, "least_direct_gap_with_spin_orbit_eV": 1.53}, "structure": {"cell": {"a": 13.644, "c": 18.147}, "sites": [["Ba", "3a", 0, 0, 0], ["Ba", "3a", 0, 0, 0.2127], ["Ba", "9b", 0.04, 0.4406, 0.825], ["Ba", "9b", 0.0485, 0.5983, 0.0879], ["Ba", "9b", 0.0472, 0.5978, 0.5833], ["Ba", "9b", 0.0669, 0.2551, 0.6778], ["Sn", "3a", 0, 0, 0.3987], ["Sn", "3a", 0, 0, 0.5584], ["Sn", "3a", 0, 0, 0.7961], ["As", "9b", 0.1592, 0.7087, 0.7682], ["As", "9b", 0.1731, 0.4628, 0.5254], ["As", "9b", 0.1721, 0.7137, 0.2587], ["As", "9b", 0.1726, 0.4686, 0.0099]], "relaxed_in": "r²SCAN+rVV10", "starting_structure": "a guess, made by putting other elements into another crystal's structure, and relaxing or resizing it with learned potentials"}, "ground_state": {"method": "r²SCAN+rVV10", "program": "dft", "energy_above_hull_meV_per_atom": 0, "band_gap_eV": 1.22, "band_gap_with_spin_orbit_eV": 1.16, "magnetic_order": "none"}, "run_times": {"this_property": ["HSE06 single point (29 atoms, 2×2×2 k-mesh): 23 s on 32 vCPUs (AMD EPYC).", "HSE06 single point with band energies (29 atoms, 4 k-points, bands at 1 k-point): 30 s on 16 vCPUs (AMD EPYC).", "HSE06+SOC single point with band energies (29 atoms, 4 k-points, bands at 1 k-point): 2.2 min on 32 vCPUs (AMD EPYC).", "Together these used 92 vCPU-minutes."]}}